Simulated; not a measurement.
{"material": "Cmcm YGe(001) on P4/nmm CaHBr(001)", "family": "metals on semiconductors and insulators", "design": {"substrate": "CaHBr", "film": "YGe", "fit": 1}, "method": "One abrupt interface between two stoichiometric slabs in vacuum, at 0 K, with the film strained to the substrate. Indices are on the axes of each space group's standard setting. Each crystal was relaxed beforehand in r²SCAN+rVV10 in VASP. The learned potential PET-MAD ranked its faces and endings, and with D3 chose the arrangement, and but for magnetic metals and some other magnets set the film's thinning and inner displacements and each slab's far face, which DFT holds as they are. r²SCAN+rVV10 in our DFT code (PAW, 480 eV, dipole correction) relaxed up to 6 Å on each side of the interface, and the same atoms of each slab alone, for up to three pairs of endings. The values are those of the pair with the highest work of separation less the cost of its two cuts, which is the potential's less what the bare slabs gain in DFT. Band edges are those of the unstrained bulk crystals in HSE06, plus any spin–orbit shift from r²SCAN in VASP, lined up by the atoms' potentials in each slab's middle, and followed to the interface along any field there.", "check_against_measurements": {"summary": "The barriers were compared with published measurements on 249 pairs, whatever face was measured and with a pair's two barriers related by its measured gap, and were 0.45 eV off for electrons and 0.53 for holes (root mean square), with the largest misses on wide gaps. Their differences between two substrates under one metal beat predicting none, though for electrons only narrowly without the gaps of over 5 eV, but those between two metals on one substrate didn't: they were 0.44 eV off against 0.38, though 70% of those measured at 0.2 eV or more had the right sign. The works were compared with those of 62 pairs, mostly from liquid drops on ceramics or glass and then raised by 28% (the median by which the solid metals' calculated surface energies exceed their liquids' measured surface tensions), and were 0.76 J/m² too high on average, most of all on nitrides, SiC and diamond, and their differences were worse than predicting none (1.04 against 0.54 J/m²). The dipole is unchecked. Where two metals' barriers were calculated to differ by 0.65 eV or more, the measured difference was typically a third of that, so a ranking of metals is the calculation's, and may not hold in real contacts. The 25 electron barriers that were calculated at 0.6 eV or less, with 1.5 eV or more for holes, were 0.5 eV too low on average. About a fifth of the library was added after this comparison: most of its magnets, ordered alloys and semimetals, every crystal of over 24 atoms, and those with Pr, Nd or a noble gas. Eleven electron barriers with those metals, seven of them Cr's, were then 0.77 eV off, or 0.43 without Cr on BN, which was 2.2 eV too low. Three more were stopped unfinished.", "properties": {"electron barrier": {"bar": "missed, with an error in a change of substrate of 0.63 eV, against a bar of 0.40 and 1.31 for predicting no change", "least_change_taken_as_resolved": "0.65 eV"}, "hole barrier": {"bar": "missed, with an error in a change of substrate of 0.80 eV, against a bar of 0.40 and 1.71 for predicting no change", "least_change_taken_as_resolved": "0.8 eV"}}, "failed": {"a barrier's change between two metals on one substrate": "an error of 0.44 eV, against a bar of 0.40 and 0.38 for predicting no change", "work of separation": "an error in a change of 1.04 J/m², against a bar of 0.45 and 0.54 for predicting no change"}}, "known_limit": "Against measurements of liquid metals on crystals with a gap, this method's works of separation did worse than predicting no change. They are those of ideal, clean faces, and can be many times the measured ones, above all on diamond, SiC and nitrides.", "warnings": ["Nothing tests how far the two crystals would react in time, or whether this interface could be grown. Other faces, endings or oxygen contents can give very different values."], "substrate": {"formula": "CaHBr", "space_group": "P4/nmm", "lattice_lengths_A": [3.84, 3.84, 7.88], "face": "(001)", "cells_in_the_ending": 1, "outer_planes_before_relaxing": "Br, Ca at 1.3 Å, H₂ at 2.6 Å", "on_the_relaxed_bare_face": "each element's outermost atom lies at a depth of 0.0 Å for Br, 1.4 Å for Ca and 2.6 Å for H", "hse06_gap_eV": 5.15, "r2scan_rvv10_gap_without_spin_orbit_coupling_eV": 4.43, "spin_orbit_coupling_included": true, "bare_ionisation_energy_eV": 7.41, "bare_electron_affinity_eV": 2.26}, "film": {"formula": "YGe", "space_group": "Cmcm", "lattice_lengths_A": [4.276, 10.685, 3.942], "face": "(001)", "cells_in_the_ending": 1, "outer_planes_before_relaxing": "YGe, YGe at 2.0 Å", "on_the_relaxed_bare_face": "each element's outermost atom lies at a depth of 0.0 Å for Ge and 0.1 Å for Y", "note": "The lattice lengths are the unstrained crystal's, and the bare levels the strained film's.", "bare_work_function_eV": 3.33}, "fit": "5 cells of YGe(001) on 8 of CaHBr(001), with [010] along [1-10], in 118.0 Å² and 204 atoms; the film is strained by +1.7% and +1.6% in the plane and −0.8% along its normal", "values": {"electron_barrier_eV": 0.62, "hole_barrier_eV": 4.54, "work_of_separation_J_per_m2": 0.28, "shortest_distance_across_A": 3.2, "interface_dipole_eV": 0.45}, "standard_errors": {}, "definitions": {"electron_barrier_eV": "The substrate's conduction edge less the Fermi level.", "hole_barrier_eV": "The Fermi level less the substrate's valence edge.", "work_of_separation_J_per_m2": "The energy to part the interface into two relaxed slabs, with the film still strained.", "shortest_distance_across_A": "The shortest distance between an atom of the substrate and one of the film.", "interface_dipole_eV": "How far joining raises the film's levels against the substrate's, from where a common vacuum level puts them."}, "search": ["the learned potential PET-MAD, with D3's dispersion, relaxed 32 placings, and has a work of separation of 0.43 J/m² for this one", "CaHBr ends, before relaxing and in one cell of its face, in Br, Ca at 1.3 Å, H₂ at 2.6 Å", "YGe ends, before relaxing and in one cell of its face, in YGe, YGe at 2.0 Å"], "other_endings": [], "bonding": "shortest distance across 3.20 Å (Y–Br, the film's atom first); contacts within 1.17 times their covalent radii and 0.7 Å of both atoms' shortest: Y–Br 4.2 per nm² at 3.20–3.58 Å", "structure": {"cell_A": [[-7.681, 7.681, 0.0], [-3.84, -11.521, 0.0], [0.0, 0.0, 48.0]], "symbols": "Br Ca H H Ca Br Br Ca H H Ca Br Br Ca H H Ca Br Br Ca H H Ca Br Br Ca H H Ca Br Br Ca H H Ca Br Br Ca H H Ca Br Br Ca H H Ca Br Br Ca H H Ca Br Br Ca H H Ca Br Br Ca H H Ca Br Br Ca H H Ca Br Br Ca H H Ca Br Br Ca H H Ca Br Br Ca H H Ca Br Br Ca H H Ca Br Br Ca H H Ca Br Br Ca H H Ca Br Br Ca H H Ca Br Br Ca H H Ca Br Br Ca H H Ca Br Br Ca H H Ca Br Br Ca H H Ca Br Br Ca H H Ca Br Y Ge Y Ge Y Ge Y Ge Y Ge Y Ge Y Ge Y Ge Y Ge Y Ge Y Ge Y Ge Y Ge Y Ge Y Ge Y Ge Y Ge Y Ge Y Ge Y Ge Y Ge Y Ge Y Ge Y Ge Y Ge Y Ge Y Ge Y Ge Y Ge Y Ge", "substrate_atoms": 144, "positions_from_the_learned_potential_A": [[-5.76, -3.84, 7.02], [-7.68, -1.92, 8.37], [-7.68, -3.84, 9.66], [-5.77, -1.92, 9.66], [-5.77, -3.84, 10.95], [-7.68, -1.92, 12.25], [-5.76, -3.84, 14.93], [-7.68, -1.92, 16.24], [-7.68, -3.84, 17.53], [-5.76, -1.92, 17.53], [-5.76, -3.84, 18.82], [-7.68, -1.92, 20.13], [-5.76, -3.84, 22.81], [-7.68, -1.92, 24.09], [-7.69, -3.88, 25.38], [-5.73, -1.91, 25.39], [-5.78, -3.82, 26.62], [-7.72, -1.89, 27.77], [-5.76, 0.0, 7.02], [-7.68, 1.92, 8.37], [-7.68, 0.0, 9.66], [-5.77, 1.92, 9.66], [-5.77, 0.0, 10.95], [-7.68, 1.92, 12.25], [-5.76, 0.0, 14.93], [-7.68, 1.92, 16.24], [-7.68, 0.0, 17.53], [-5.76, 1.92, 17.53], [-5.76, 0.0, 18.82], [-7.68, 1.92, 20.13], [-5.76, 0.0, 22.81], [-7.68, 1.93, 24.02], [-7.67, 0.06, 25.37], [-5.76, 1.93, 25.4], [-5.76, 0.03, 26.64], [-7.62, 1.98, 28.23], [-5.76, 3.84, 7.02], [-7.68, 5.76, 8.37], [-7.68, 3.84, 9.66], [-5.77, 5.76, 9.66], [-5.77, 3.84, 10.95], [-7.68, 5.76, 12.25], [-5.76, 3.84, 14.93], [-7.68, 5.76, 16.24], [-7.68, 3.84, 17.53], [-5.76, 5.76, 17.53], [-5.76, 3.84, 18.82], [-7.68, 5.76, 20.13], [-5.76, 3.84, 22.81], [-7.69, 5.75, 24.08], [-7.69, 3.8, 25.38], [-9.59, -5.76, 25.4], [-5.76, 3.84, 26.6], [-7.72, 5.65, 27.93], [-9.6, 0.0, 7.02], [-3.84, -5.76, 8.37], [-3.84, -7.68, 9.66], [-1.93, -5.76, 9.66], [-9.61, 0.0, 10.95], [-3.84, -5.76, 12.25], [-9.6, 0.0, 14.93], [-3.84, -5.76, 16.24], [-3.84, -7.68, 17.53], [-1.92, -5.76, 17.53], [-9.6, 0.0, 18.82], [-3.84, -5.76, 20.13], [-9.6, 0.0, 22.81], [-3.85, -5.76, 24.06], [-3.85, -7.7, 25.39], [-9.59, 1.93, 25.39], [-9.6, -0.01, 26.54], [-3.71, -5.89, 28.07], [-1.92, -3.84, 7.02], [-3.84, -1.92, 8.37], [-3.84, -3.84, 9.66], [-1.93, -1.92, 9.66], [-1.93, -3.84, 10.95], [-3.84, -1.92, 12.25], [-1.92, -3.84, 14.93], [-3.84, -1.92, 16.24], [-3.84, -3.84, 17.53], [-1.92, -1.92, 17.53], [-1.92, -3.84, 18.82], [-3.84, -1.92, 20.13], [-1.92, -3.84, 22.81], [-3.84, -1.92, 24.05], [-3.84, -3.85, 25.45], [-1.97, -1.95, 25.42], [-1.91, -3.88, 26.69], [-3.99, -1.87, 28.2], [-1.92, 0.0, 7.02], [-3.84, 1.92, 8.37], [-3.84, 0.0, 9.66], [-1.93, 1.92, 9.66], [-1.93, 0.0, 10.95], [-3.84, 1.92, 12.25], [-1.92, 0.0, 14.93], [-3.84, 1.92, 16.24], [-3.84, 0.0, 17.53], [-1.92, 1.92, 17.53], [-1.92, 0.0, 18.82], [-3.84, 1.92, 20.13], [-1.92, 0.0, 22.81], [-3.83, 1.93, 24.08], [-3.84, -0.01, 25.4], [-5.72, -9.59, 25.38], [-1.92, -0.0, 26.6], [-3.73, 1.96, 27.93], [-5.76, -7.68, 7.02], [-7.68, -5.76, 8.37], [-7.68, -7.68, 9.66], [-5.77, -5.76, 9.66], [-5.77, -7.68, 10.95], [-7.68, -5.76, 12.25], [-5.76, -7.68, 14.93], [-7.68, -5.76, 16.24], [-3.84, 3.84, 17.53], [-5.76, -5.76, 17.53], [-5.76, -7.68, 18.82], [-7.68, -5.76, 20.13], [-5.76, -7.68, 22.81], [-7.68, -5.76, 24.05], [-7.66, -7.64, 25.42], [-5.76, -5.76, 25.45], [-5.72, -7.69, 26.69], [-7.74, -5.62, 28.19], [-9.6, -3.84, 7.02], [-3.84, -9.6, 8.37], [-3.84, -11.52, 9.66], [-9.61, -1.92, 9.66], [-9.61, -3.84, 10.95], [-3.84, -9.6, 12.25], [-9.6, -3.84, 14.93], [-3.84, -9.6, 16.24], [0.0, 0.0, 17.53], [-9.6, -1.92, 17.53], [-9.6, -3.84, 18.82], [-3.84, -9.6, 20.13], [-9.6, -3.84, 22.81], [-3.85, -9.6, 24.02], [-0.01, -0.0, 25.4], [-9.67, -1.93, 25.37], [-9.64, -3.84, 26.63], [-3.91, -9.68, 28.24], [-3.94, 3.56, 40.91], [-6.3, 5.92, 40.98], [-7.26, 3.8, 39.0], [-5.12, 1.67, 38.97], [-3.98, 3.6, 36.98], [-6.11, 5.73, 36.97], [-7.23, 3.77, 35.04], [-5.09, 1.63, 35.04], [-4.0, 3.58, 33.02], [-6.11, 5.71, 33.06], [-7.36, 3.89, 30.97], [-4.97, 1.46, 31.11], [-10.09, -2.58, 40.91], [-4.77, -7.9, 40.98], [-1.88, 1.5, 39.0], [-7.42, 7.05, 38.97], [-10.13, -2.54, 36.98], [-4.58, -8.09, 36.97], [-1.85, 1.48, 35.04], [-7.39, 7.01, 35.05], [-10.12, -2.54, 33.03], [-4.57, -8.1, 33.0], [-1.96, 1.61, 30.96], [-7.22, 6.89, 31.11], [-4.71, -4.89, 40.91], [-7.07, -2.53, 40.98], [-8.03, -4.65, 39.0], [-5.89, -6.78, 38.97], [-4.75, -4.85, 36.98], [-6.88, -2.72, 36.97], [-8.0, -4.68, 35.05], [-5.86, -6.82, 35.04], [-4.75, -4.85, 33.02], [-6.87, -2.73, 33.09], [-8.08, -4.61, 31.06], [-5.77, -6.94, 31.05], [-7.02, 0.49, 40.91], [-1.69, -4.83, 40.98], [-2.65, -6.95, 39.0], [-8.19, -1.4, 38.97], [-7.05, 0.53, 36.98], [-9.19, 2.66, 36.97], [-2.63, -6.98, 35.02], [-8.16, -1.43, 35.05], [-7.06, 0.52, 33.03], [-9.17, 2.65, 33.0], [-2.77, -6.82, 30.98], [-8.01, -1.59, 31.12], [-1.64, -1.81, 40.91], [-4.0, 0.54, 40.98], [-4.95, -1.58, 39.0], [-2.82, -3.71, 38.97], [-1.68, -1.77, 36.98], [-3.81, 0.35, 36.97], [-4.92, -1.6, 35.05], [-2.78, -3.74, 35.04], [-1.66, -1.76, 33.02], [-3.79, 0.35, 33.06], [-4.99, -1.52, 31.07], [-2.66, -3.83, 31.05]], "relaxed_positions_A": [[-5.76, -3.84, 7.02], [-7.68, -1.92, 8.37], [-7.68, -3.84, 9.66], [-5.77, -1.92, 9.66], [-5.77, -3.84, 10.95], [-7.68, -1.92, 12.25], [-5.76, -3.84, 14.93], [-7.68, -1.92, 16.24], [-7.68, -3.84, 17.53], [-5.76, -1.92, 17.53], [-5.76, -3.84, 18.82], [-7.68, -1.92, 20.13], [-5.76, -3.84, 22.81], [-7.68, -1.92, 24.15], [-7.68, -3.88, 25.38], [-5.72, -1.92, 25.38], [-5.76, -3.84, 26.66], [-7.71, -1.89, 27.73], [-5.76, 0.0, 7.02], [-7.68, 1.92, 8.37], [-7.68, 0.0, 9.66], [-5.77, 1.92, 9.66], [-5.77, 0.0, 10.95], [-7.68, 1.92, 12.25], [-5.76, 0.0, 14.93], [-7.68, 1.92, 16.24], [-7.68, 0.0, 17.53], [-5.76, 1.92, 17.53], [-5.76, 0.0, 18.82], [-7.68, 1.92, 20.13], [-5.76, 0.0, 22.81], [-7.68, 1.93, 24.06], [-7.67, 0.06, 25.36], [-5.76, 1.93, 25.38], [-5.76, 0.03, 26.65], [-7.63, 1.94, 28.1], [-5.76, 3.84, 7.02], [-7.68, 5.76, 8.37], [-7.68, 3.84, 9.66], [-5.77, 5.76, 9.66], [-5.77, 3.84, 10.95], [-7.68, 5.76, 12.25], [-5.76, 3.84, 14.93], [-7.68, 5.76, 16.24], [-7.68, 3.84, 17.53], [-5.76, 5.76, 17.53], [-5.76, 3.84, 18.82], [-7.68, 5.76, 20.13], [-5.76, 3.84, 22.81], [-7.69, 5.75, 24.13], [-7.69, 3.8, 25.38], [-9.58, -5.76, 25.38], [-5.76, 3.84, 26.62], [-7.71, 5.69, 27.88], [-9.6, 0.0, 7.02], [-3.84, -5.76, 8.37], [-3.84, -7.68, 9.66], [-1.93, -5.76, 9.66], [-9.61, 0.0, 10.95], [-3.84, -5.76, 12.25], [-9.6, 0.0, 14.93], [-3.84, -5.76, 16.24], [-3.84, -7.68, 17.53], [-1.92, -5.76, 17.53], [-9.6, 0.0, 18.82], [-3.84, -5.76, 20.13], [-9.6, 0.0, 22.81], [-3.84, -5.76, 24.11], [-3.85, -7.7, 25.38], [-9.59, 1.93, 25.38], [-9.6, -0.0, 26.58], [-3.76, -5.84, 28.01], [-1.92, -3.84, 7.02], [-3.84, -1.92, 8.37], [-3.84, -3.84, 9.66], [-1.93, -1.92, 9.66], [-1.93, -3.84, 10.95], [-3.84, -1.92, 12.25], [-1.92, -3.84, 14.93], [-3.84, -1.92, 16.24], [-3.84, -3.84, 17.53], [-1.92, -1.92, 17.53], [-1.92, -3.84, 18.82], [-3.84, -1.92, 20.13], [-1.92, -3.84, 22.81], [-3.84, -1.93, 24.08], [-3.84, -3.84, 25.43], [-1.97, -1.94, 25.4], [-1.92, -3.87, 26.72], [-3.94, -1.88, 28.13], [-1.92, 0.0, 7.02], [-3.84, 1.92, 8.37], [-3.84, 0.0, 9.66], [-1.93, 1.92, 9.66], [-1.93, 0.0, 10.95], [-3.84, 1.92, 12.25], [-1.92, 0.0, 14.93], [-3.84, 1.92, 16.24], [-3.84, 0.0, 17.53], [-1.92, 1.92, 17.53], [-1.92, 0.0, 18.82], [-3.84, 1.92, 20.13], [-1.92, 0.0, 22.81], [-3.83, 1.93, 24.13], [-3.84, -0.02, 25.38], [-5.72, -9.59, 25.38], [-1.92, -0.0, 26.62], [-3.77, 1.95, 27.88], [-5.76, -7.68, 7.02], [-7.68, -5.76, 8.37], [-7.68, -7.68, 9.66], [-5.77, -5.76, 9.66], [-5.77, -7.68, 10.95], [-7.68, -5.76, 12.25], [-5.76, -7.68, 14.93], [-7.68, -5.76, 16.24], [-3.84, 3.84, 17.53], [-5.76, -5.76, 17.53], [-5.76, -7.68, 18.82], [-7.68, -5.76, 20.13], [-5.76, -7.68, 22.81], [-7.68, -5.76, 24.08], [-7.66, -7.63, 25.4], [-5.76, -5.76, 25.43], [-5.73, -7.68, 26.72], [-7.72, -5.66, 28.13], [-9.6, -3.84, 7.02], [-3.84, -9.6, 8.37], [-3.84, -11.52, 9.66], [-9.61, -1.92, 9.66], [-9.61, -3.84, 10.95], [-3.84, -9.6, 12.25], [-9.6, -3.84, 14.93], [-3.84, -9.6, 16.24], [0.0, 0.0, 17.53], [-9.6, -1.92, 17.53], [-9.6, -3.84, 18.82], [-3.84, -9.6, 20.13], [-9.6, -3.84, 22.81], [-3.85, -9.6, 24.06], [-0.01, 0.0, 25.38], [-9.66, -1.93, 25.36], [-9.63, -3.85, 26.65], [-3.86, -9.65, 28.1], [-3.92, 3.53, 40.96], [-6.28, 5.89, 41.03], [-7.23, 3.77, 39.05], [-5.1, 1.64, 39.02], [-3.96, 3.58, 37.03], [-6.09, 5.7, 37.02], [-7.23, 3.78, 35.07], [-5.12, 1.67, 35.09], [-4.01, 3.59, 33.06], [-6.14, 5.74, 33.09], [-7.32, 3.85, 31.11], [-4.97, 1.46, 31.1], [-10.06, -2.61, 40.96], [-4.74, -7.93, 41.03], [-1.86, 1.47, 39.05], [-7.4, 7.02, 39.02], [-10.1, -2.57, 37.03], [-4.55, -8.12, 37.02], [-1.85, 1.48, 35.07], [-7.42, 7.05, 35.09], [-10.12, -2.53, 33.06], [-4.61, -8.08, 33.06], [-1.93, 1.56, 31.11], [-7.21, 6.9, 31.1], [-4.69, -4.91, 40.96], [-7.05, -2.56, 41.03], [-8.0, -4.68, 39.05], [-5.86, -6.81, 39.02], [-4.73, -4.87, 37.03], [-6.86, -2.75, 37.02], [-8.0, -4.68, 35.08], [-5.89, -6.78, 35.08], [-4.76, -4.84, 33.06], [-6.9, -2.71, 33.1], [-8.05, -4.65, 31.14], [-5.75, -6.96, 31.07], [-6.99, 0.46, 40.96], [-1.67, -4.86, 41.03], [-2.63, -6.98, 39.05], [-8.17, -1.43, 39.02], [-7.03, 0.5, 37.03], [-9.16, 2.63, 37.02], [-2.63, -6.97, 35.06], [-8.19, -1.4, 35.09], [-7.07, 0.52, 33.06], [-9.22, 2.68, 33.06], [-2.74, -6.86, 31.1], [-7.99, -1.6, 31.1], [-1.62, -1.84, 40.96], [-3.98, 0.52, 41.03], [-4.93, -1.6, 39.05], [-2.79, -3.74, 39.02], [-1.65, -1.8, 37.03], [-3.79, 0.33, 37.02], [-4.92, -1.6, 35.08], [-2.81, -3.7, 35.08], [-1.67, -1.76, 33.06], [-3.83, 0.37, 33.09], [-4.95, -1.56, 31.14], [-2.63, -3.85, 31.07]], "largest_force_eV_per_A": 0.04}, "run_times": ["structure search with the learned potential PET-MAD and D3 (204 atoms): 239 s on 16 vCPUs (AMD EPYC).", "r²SCAN+rVV10 potentials and edges of a bulk crystal in our DFT code (6 atoms): 5 s on 16 vCPUs (AMD EPYC).", "HSE06 band edges of a bulk crystal in our DFT code (6 atoms): 5 s on 16 vCPUs (AMD EPYC).", "r²SCAN+rVV10 relaxation of a slab in our DFT code, 3 runs (60 to 204 atoms): 50 to 751 s each on 16 vCPUs (AMD EPYC).", "r²SCAN+rVV10 single point of a slab in our DFT code (204 atoms): 789 s on 60 vCPUs (AMD EPYC).", "r²SCAN+rVV10 single point of a slab in our DFT code, 2 runs (60 to 144 atoms): 57 to 92 s each on 16 vCPUs (AMD EPYC)."]}